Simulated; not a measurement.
{"series": "Reactions of Pt(MeCp)(CH3)3 in the gas: exchange at Pt–CH3", "what_changes": "the other molecule", "about": "These values are gathered from the members' own records, and the series may have further members that aren't given here. A pair of members is compared in the methods that have both. The methods disagree on it if two put it in opposite orders, each by more than any stated margin, and it's otherwise too close to tell if one is within that margin. Signs are counted likewise. A percentage is null where the mean size is within the margin. Agreement between methods doesn't show that they're right.", "quantities": [{"quantity": "the reaction's enthalpy at 298 K, in kJ/mol", "methods_and_checks": ["Single points in def2-TZVPD in PySCF, on ωB97X-D3(BJ) structures (or in a few cases ωB97X-V's) that the learned potential OrbMol-v2 proposed, with harmonic thermal terms. Each is one reaction of free molecules in the gas, which was listed by rule, and the pair may react faster in another way. Against measurements on small molecules, ωB97M-V missed three of our five marks. Its reaction enthalpies are off by 7 kJ/mol on average (8%) in 27 cases with no transition metal, which passed, and by 20 (24%) in 14 with one, which missed. Its 16 rates of abstraction are off threefold on average, which passed. Its 12 other rates are off twentyfold, and their changes between like cases by 106%, which missed. The worst are its only two of transition metals: Ti(NMe2)4 with NH3 is ten million times too slow, for no known reason, and Fe(CO)4 with H2, which changes spin, 20,000 times too fast. Its 20 activation energies are off by 7 kJ/mol (42%), which missed. In that order CCSD(T), which lacks that Ti case, is off by 6%, 16%, elevenfold, eightfold and 21%. Four more cases have no calculated rate. Nearly all the rates are of silanes and germanes, and none is of Mo, W, Ru, Rh or Ir, nor of an exchange between centres, a silylation, an addition to an oxo or a transfer of O."], "members": [{"member": "Pt(MeCp)(CH3)3 + (CH3)2NNH2 → Pt(CH3N(CH3)NH)(MeCp)(CH3)2 + CH4 (MeCp is methylcyclopentadienyl, C6H7)", "note": "Its own record has doubts.", "ωB97M-V": 5.7, "PW6B95-D3(BJ)": 1.8, "PBE0-D3(BJ)": 4.7, "r²SCAN-D4": -6.4}, {"member": "Pt(MeCp)(CH3)3 + (CH3)3CNH2 → Pt((CH3)3CNH)(MeCp)(CH3)2 + CH4 (MeCp is methylcyclopentadienyl, C6H7)", "note": "Its own record has doubts.", "ωB97M-V": 27.4, "PBE0-D3(BJ)": 29.0, "r²SCAN-D4": 20.6}, {"member": "Pt(MeCp)(CH3)3 + Al(C2H5)3 → Pt(C2H5)(MeCp)(CH3)2 + Al(C2H5)2(CH3) (MeCp is methylcyclopentadienyl, C6H7)", "note": "Its own record has doubts.", "ωB97M-V": -19.1, "PW6B95-D3(BJ)": -18.5, "PBE0-D3(BJ)": -18.4, "r²SCAN-D4": -20.5}, {"member": "Pt(MeCp)(CH3)3 + Al(CH3)2Cl → Pt(MeCp)(CH3)2Cl + Al(CH3)3 (MeCp is methylcyclopentadienyl, C6H7)", "ωB97M-V": 99.2, "PW6B95-D3(BJ)": 96.5, "PBE0-D3(BJ)": 96.6, "r²SCAN-D4": 97.8}, {"member": "Pt(MeCp)(CH3)3 + Al(N(CH3)2)3 → Pt(N(CH3)2)(MeCp)(CH3)2 + Al(N(CH3)2)2(CH3) (MeCp is methylcyclopentadienyl, C6H7)", "ωB97M-V": 101.4, "PW6B95-D3(BJ)": 101.6, "PBE0-D3(BJ)": 100.0, "r²SCAN-D4": 95.9}, {"member": "Pt(MeCp)(CH3)3 + AlCl3 → Pt(MeCp)(CH3)2Cl + Al(CH3)Cl2 (MeCp is methylcyclopentadienyl, C6H7)", "note": "Its own record has doubts.", "ωB97M-V": 62.8, "PW6B95-D3(BJ)": 59.9, "PBE0-D3(BJ)": 59.8, "r²SCAN-D4": 62.2}, {"member": "Pt(MeCp)(CH3)3 + AlH(CH3)2 → PtH(MeCp)(CH3)2 + Al(CH3)3 (MeCp is methylcyclopentadienyl, C6H7)", "ωB97M-V": -59.2, "PW6B95-D3(BJ)": -56.1, "PBE0-D3(BJ)": -58.9, "r²SCAN-D4": -58.5}, {"member": "Pt(MeCp)(CH3)3 + AlH3 → PtH(MeCp)(CH3)2 + AlH2(CH3) (MeCp is methylcyclopentadienyl, C6H7)", "note": "Its own record has doubts.", "ωB97M-V": -59.8, "PW6B95-D3(BJ)": -57.2, "PBE0-D3(BJ)": -59.9, "r²SCAN-D4": -59.6}, {"member": "Pt(MeCp)(CH3)3 + AlI3 → Pt(MeCp)(CH3)2I + Al(CH3)I2 (MeCp is methylcyclopentadienyl, C6H7)", "note": "Its own record has doubts.", "ωB97M-V": 10.9, "PW6B95-D3(BJ)": 11.2, "PBE0-D3(BJ)": 11.8, "r²SCAN-D4": 14.7}, {"member": "Pt(MeCp)(CH3)3 + BCl3 → Pt(MeCp)(CH3)2Cl + BCl2CH3 (MeCp is methylcyclopentadienyl, C6H7)", "note": "Its own record has doubts.", "ωB97M-V": -15.0, "PW6B95-D3(BJ)": -16.7, "PBE0-D3(BJ)": -16.4, "r²SCAN-D4": -16.2}, {"member": "Pt(MeCp)(CH3)3 + BH3 → PtH(MeCp)(CH3)2 + BH2CH3 (MeCp is methylcyclopentadienyl, C6H7)", "ωB97M-V": -71.5, "PW6B95-D3(BJ)": -70.0, "PBE0-D3(BJ)": -74.0, "r²SCAN-D4": -72.2}, {"member": "Pt(MeCp)(CH3)3 + CH3C(O)OH → Pt(CH3C(O)O)(MeCp)(CH3)2 + CH4 (MeCp is methylcyclopentadienyl, C6H7)", "ωB97M-V": -22.5, "PW6B95-D3(BJ)": -26.8, "PBE0-D3(BJ)": -17.9, "r²SCAN-D4": -31.9}, {"member": "Pt(MeCp)(CH3)3 + CH3CH(CH3)OH → Pt(CH3CH(CH3)O)(MeCp)(CH3)2 + CH4 (MeCp is methylcyclopentadienyl, C6H7)", "ωB97M-V": 22.6, "PW6B95-D3(BJ)": 16.8, "PBE0-D3(BJ)": 25.9, "r²SCAN-D4": 10.9}, {"member": "Pt(MeCp)(CH3)3 + CH3CH2OH → Pt(CH3CH2O)(MeCp)(CH3)2 + CH4 (MeCp is methylcyclopentadienyl, C6H7)", "ωB97M-V": 21.7, "PW6B95-D3(BJ)": 15.8, "PBE0-D3(BJ)": 22.8, "r²SCAN-D4": 6.3}, {"member": "Pt(MeCp)(CH3)3 + CH3OH → Pt(CH3O)(MeCp)(CH3)2 + CH4 (MeCp is methylcyclopentadienyl, C6H7)", "note": "Its own record has doubts.", "ωB97M-V": 23.5, "PW6B95-D3(BJ)": 17.2, "PBE0-D3(BJ)": 24.2, "r²SCAN-D4": 7.2}, {"member": "Pt(MeCp)(CH3)3 + CH3SH → Pt(CH3S)(MeCp)(CH3)2 + CH4 (MeCp is methylcyclopentadienyl, C6H7)", "ωB97M-V": -70.9, "PW6B95-D3(BJ)": -79.2, "PBE0-D3(BJ)": -77.3, "r²SCAN-D4": -78.8}, {"member": "Pt(MeCp)(CH3)3 + GeH4 → PtH(MeCp)(CH3)2 + GeH3CH3 (MeCp is methylcyclopentadienyl, C6H7)", "note": "Its own record has doubts.", "ωB97M-V": -42.2, "PW6B95-D3(BJ)": -39.6, "PBE0-D3(BJ)": -42.5, "r²SCAN-D4": -39.4}, {"member": "Pt(MeCp)(CH3)3 + H2O2 → Pt(MeCp)(CH3)2(OOH) + CH4 (MeCp is methylcyclopentadienyl, C6H7)", "ωB97M-V": -4.0, "PW6B95-D3(BJ)": -10.9, "PBE0-D3(BJ)": -4.6, "r²SCAN-D4": -27.3}, {"member": "Pt(MeCp)(CH3)3 + HBr → Pt(MeCp)(CH3)2Br + CH4 (MeCp is methylcyclopentadienyl, C6H7)", "ωB97M-V": -98.8, "PW6B95-D3(BJ)": -106.2, "PBE0-D3(BJ)": -102.3, "r²SCAN-D4": -102.6}, {"member": "Pt(MeCp)(CH3)3 + HCOOH → Pt(HCOO)(MeCp)(CH3)2 + CH4 (MeCp is methylcyclopentadienyl, C6H7)", "ωB97M-V": -29.7, "PW6B95-D3(BJ)": -34.5, "PBE0-D3(BJ)": -25.9, "r²SCAN-D4": -40.2}, {"member": "Pt(MeCp)(CH3)3 + HCl → Pt(MeCp)(CH3)2Cl + CH4 (MeCp is methylcyclopentadienyl, C6H7)", "note": "Its own record has doubts.", "ωB97M-V": -74.5, "PW6B95-D3(BJ)": -81.3, "PBE0-D3(BJ)": -76.7, "r²SCAN-D4": -80.8}, {"member": "Pt(MeCp)(CH3)3 + HI → Pt(MeCp)(CH3)2I + CH4 (MeCp is methylcyclopentadienyl, C6H7)", "ωB97M-V": -117.0, "PW6B95-D3(BJ)": -125.7, "PBE0-D3(BJ)": -122.0, "r²SCAN-D4": -118.7}, {"member": "Pt(MeCp)(CH3)3 + HN(CH3)2 → Pt(N(CH3)2)(MeCp)(CH3)2 + CH4 (MeCp is methylcyclopentadienyl, C6H7)", "ωB97M-V": 19.7, "PW6B95-D3(BJ)": 16.9, "r²SCAN-D4": 11.1}, {"member": "Pt(MeCp)(CH3)3 + N2H4 → Pt(NH2NH)(MeCp)(CH3)2 + CH4 (MeCp is methylcyclopentadienyl, C6H7)", "ωB97M-V": 0.9, "PW6B95-D3(BJ)": -8.0, "PBE0-D3(BJ)": -5.8, "r²SCAN-D4": -21.9}, {"member": "Pt(MeCp)(CH3)3 + PH3 → Pt(MeCp)(CH3)2(PH2) + CH4 (MeCp is methylcyclopentadienyl, C6H7)", "note": "Its own record has doubts.", "ωB97M-V": -85.3, "PW6B95-D3(BJ)": -92.6, "PBE0-D3(BJ)": -93.0, "r²SCAN-D4": -91.6}, {"member": "Pt(MeCp)(CH3)3 + Si2Cl6 → Pt(SiCl3)(MeCp)(CH3)2 + SiCl3CH3 (MeCp is methylcyclopentadienyl, C6H7)", "note": "Its own record has doubts.", "ωB97M-V": -182.5, "PW6B95-D3(BJ)": -172.3, "PBE0-D3(BJ)": -170.1, "r²SCAN-D4": -168.4}, {"member": "Pt(MeCp)(CH3)3 + Si2H6 → Pt(MeCp)(SiH3)(CH3)2 + SiH3CH3 (MeCp is methylcyclopentadienyl, C6H7)", "note": "Its own record has doubts.", "ωB97M-V": -125.9, "PW6B95-D3(BJ)": -118.4, "PBE0-D3(BJ)": -114.3, "r²SCAN-D4": -112.8}, {"member": "Pt(MeCp)(CH3)3 + Si2H6 → PtH(MeCp)(CH3)2 + CH3SiH2SiH3 (MeCp is methylcyclopentadienyl, C6H7)", "note": "Its own record has doubts.", "ωB97M-V": -54.6, "PW6B95-D3(BJ)": -51.3, "PBE0-D3(BJ)": -55.0, "r²SCAN-D4": -52.5}, {"member": "Pt(MeCp)(CH3)3 + SiCl4 → Pt(MeCp)(CH3)2Cl + SiCl3CH3 (MeCp is methylcyclopentadienyl, C6H7)", "note": "Its own record has doubts.", "ωB97M-V": -4.9, "PW6B95-D3(BJ)": -7.5, "PBE0-D3(BJ)": -8.3, "r²SCAN-D4": -7.6}, {"member": "Pt(MeCp)(CH3)3 + SiH(CH3)3 → PtH(MeCp)(CH3)2 + Si(CH3)4 (MeCp is methylcyclopentadienyl, C6H7)", "note": "Its own record has doubts.", "ωB97M-V": -62.3, "PW6B95-D3(BJ)": -57.0, "PBE0-D3(BJ)": -61.3, "r²SCAN-D4": -59.7}, {"member": "Pt(MeCp)(CH3)3 + SiH2Cl2 → Pt(MeCp)(CH3)2Cl + SiH2ClCH3 (MeCp is methylcyclopentadienyl, C6H7)", "note": "Its own record has doubts.", "ωB97M-V": 12.7, "PW6B95-D3(BJ)": 9.8, "PBE0-D3(BJ)": 9.5, "r²SCAN-D4": 9.7}, {"member": "Pt(MeCp)(CH3)3 + SiH2Cl2 → Pt(SiHCl2)(MeCp)(CH3)2 + CH4 (MeCp is methylcyclopentadienyl, C6H7)", "note": "Its own record has doubts.", "ωB97M-V": -156.8, "PW6B95-D3(BJ)": -158.2, "PBE0-D3(BJ)": -159.2, "r²SCAN-D4": -151.4}, {"member": "Pt(MeCp)(CH3)3 + SiH2Cl2 → PtH(MeCp)(CH3)2 + SiHCl2CH3 (MeCp is methylcyclopentadienyl, C6H7)", "note": "Its own record has doubts.", "ωB97M-V": -75.2, "PW6B95-D3(BJ)": -70.8, "PBE0-D3(BJ)": -75.0, "r²SCAN-D4": -73.4}, {"member": "Pt(MeCp)(CH3)3 + SiH2I2 → Pt(MeCp)(CH3)2I + SiH2ICH3 (MeCp is methylcyclopentadienyl, C6H7)", "note": "Its own record has doubts.", "ωB97M-V": -48.7, "PW6B95-D3(BJ)": -49.0, "PBE0-D3(BJ)": -47.8, "r²SCAN-D4": -45.1}, {"member": "Pt(MeCp)(CH3)3 + SiH3N(CH3)2 → Pt(N(CH3)2)(MeCp)(CH3)2 + SiH3CH3 (MeCp is methylcyclopentadienyl, C6H7)", "ωB97M-V": 71.3, "PW6B95-D3(BJ)": 69.4, "PBE0-D3(BJ)": 69.2, "r²SCAN-D4": 62.5}, {"member": "Pt(MeCp)(CH3)3 + SiH4 → Pt(MeCp)(SiH3)(CH3)2 + CH4 (MeCp is methylcyclopentadienyl, C6H7)", "note": "Its own record has doubts.", "ωB97M-V": -124.3, "PW6B95-D3(BJ)": -126.2, "PBE0-D3(BJ)": -126.5, "r²SCAN-D4": -121.0}, {"member": "Pt(MeCp)(CH3)3 + SiHCl3 → Pt(SiCl3)(MeCp)(CH3)2 + CH4 (MeCp is methylcyclopentadienyl, C6H7)", "note": "Its own record has doubts.", "ωB97M-V": -157.0, "PW6B95-D3(BJ)": -159.0, "PBE0-D3(BJ)": -159.5, "r²SCAN-D4": -152.3}, {"member": "Pt(MeCp)(CH3)3 + TiCl4 → Pt(MeCp)(CH3)2Cl + Ti(CH3)Cl3 (MeCp is methylcyclopentadienyl, C6H7)", "note": "Its own record has doubts.", "ωB97M-V": 73.2, "PW6B95-D3(BJ)": 79.0, "PBE0-D3(BJ)": 80.0, "r²SCAN-D4": 86.9}, {"member": "Pt(MeCp)(CH3)3 + Zn(C2H5)2 → Pt(C2H5)(MeCp)(CH3)2 + Zn(C2H5)(CH3) (MeCp is methylcyclopentadienyl, C6H7)", "note": "Its own record has doubts.", "ωB97M-V": -22.3, "PW6B95-D3(BJ)": -21.0, "PBE0-D3(BJ)": -20.9, "r²SCAN-D4": -22.0}]}, {"quantity": "the enthalpy of the fastest path's highest saddle over the free reactants at 298 K, in kJ/mol", "methods_and_checks": ["Single points in def2-TZVPD in PySCF, on ωB97X-D3(BJ) structures (or in a few cases ωB97X-V's) that the learned potential OrbMol-v2 proposed, with harmonic thermal terms. Each is one reaction of free molecules in the gas, which was listed by rule, and the pair may react faster in another way. Against measurements on small molecules, ωB97M-V missed three of our five marks. Its reaction enthalpies are off by 7 kJ/mol on average (8%) in 27 cases with no transition metal, which passed, and by 20 (24%) in 14 with one, which missed. Its 16 rates of abstraction are off threefold on average, which passed. Its 12 other rates are off twentyfold, and their changes between like cases by 106%, which missed. The worst are its only two of transition metals: Ti(NMe2)4 with NH3 is ten million times too slow, for no known reason, and Fe(CO)4 with H2, which changes spin, 20,000 times too fast. Its 20 activation energies are off by 7 kJ/mol (42%), which missed. In that order CCSD(T), which lacks that Ti case, is off by 6%, 16%, elevenfold, eightfold and 21%. Four more cases have no calculated rate. Nearly all the rates are of silanes and germanes, and none is of Mo, W, Ru, Rh or Ir, nor of an exchange between centres, a silylation, an addition to an oxo or a transfer of O."], "members": [{"member": "Pt(MeCp)(CH3)3 + (CH3)2NNH2 → Pt(CH3N(CH3)NH)(MeCp)(CH3)2 + CH4 (MeCp is methylcyclopentadienyl, C6H7)", "note": "Its own record has doubts.", "ωB97M-V": 190.7, "PBE0-D3(BJ)": 177.0, "r²SCAN-D4": 164.2}, {"member": "Pt(MeCp)(CH3)3 + (CH3)3CNH2 → Pt((CH3)3CNH)(MeCp)(CH3)2 + CH4 (MeCp is methylcyclopentadienyl, C6H7)", "note": "Its own record has doubts.", "ωB97M-V": 191.8, "PBE0-D3(BJ)": 172.3, "r²SCAN-D4": 159.9}, {"member": "Pt(MeCp)(CH3)3 + Al(C2H5)3 → Pt(C2H5)(MeCp)(CH3)2 + Al(C2H5)2(CH3) (MeCp is methylcyclopentadienyl, C6H7)", "note": "Its own record has doubts.", "ωB97M-V": 66.0, "PW6B95-D3(BJ)": 47.6, "PBE0-D3(BJ)": 57.7, "r²SCAN-D4": 49.6}, {"member": "Pt(MeCp)(CH3)3 + Al(CH3)2Cl → Pt(MeCp)(CH3)2Cl + Al(CH3)3 (MeCp is methylcyclopentadienyl, C6H7)", "ωB97M-V": 80.6, "PW6B95-D3(BJ)": 69.7, "PBE0-D3(BJ)": 71.2, "r²SCAN-D4": 62.4}, {"member": "Pt(MeCp)(CH3)3 + Al(N(CH3)2)3 → Pt(N(CH3)2)(MeCp)(CH3)2 + Al(N(CH3)2)2(CH3) (MeCp is methylcyclopentadienyl, C6H7)", "ωB97M-V": 73.7, "PW6B95-D3(BJ)": 62.9, "PBE0-D3(BJ)": 70.0, "r²SCAN-D4": 65.2}, {"member": "Pt(MeCp)(CH3)3 + AlCl3 → Pt(MeCp)(CH3)2Cl + Al(CH3)Cl2 (MeCp is methylcyclopentadienyl, C6H7)", "note": "Its own record has doubts.", "ωB97M-V": 48.6, "PBE0-D3(BJ)": 50.3, "r²SCAN-D4": 50.4}, {"member": "Pt(MeCp)(CH3)3 + AlH(CH3)2 → PtH(MeCp)(CH3)2 + Al(CH3)3 (MeCp is methylcyclopentadienyl, C6H7)", "ωB97M-V": 32.2, "PW6B95-D3(BJ)": 21.8, "PBE0-D3(BJ)": 23.6, "r²SCAN-D4": 21.0}, {"member": "Pt(MeCp)(CH3)3 + AlH3 → PtH(MeCp)(CH3)2 + AlH2(CH3) (MeCp is methylcyclopentadienyl, C6H7)", "note": "Its own record has doubts."}, {"member": "Pt(MeCp)(CH3)3 + AlI3 → Pt(MeCp)(CH3)2I + Al(CH3)I2 (MeCp is methylcyclopentadienyl, C6H7)", "note": "Its own record has doubts.", "ωB97M-V": 44.5, "PBE0-D3(BJ)": 43.8, "r²SCAN-D4": 50.9}, {"member": "Pt(MeCp)(CH3)3 + BCl3 → Pt(MeCp)(CH3)2Cl + BCl2CH3 (MeCp is methylcyclopentadienyl, C6H7)", "note": "Its own record has doubts.", "ωB97M-V": 63.7, "PW6B95-D3(BJ)": 62.6, "PBE0-D3(BJ)": 62.3, "r²SCAN-D4": 63.1}, {"member": "Pt(MeCp)(CH3)3 + BH3 → PtH(MeCp)(CH3)2 + BH2CH3 (MeCp is methylcyclopentadienyl, C6H7)", "ωB97M-V": 63.1, "PW6B95-D3(BJ)": 53.2, "PBE0-D3(BJ)": 45.5, "r²SCAN-D4": 41.4}, {"member": "Pt(MeCp)(CH3)3 + CH3C(O)OH → Pt(CH3C(O)O)(MeCp)(CH3)2 + CH4 (MeCp is methylcyclopentadienyl, C6H7)", "ωB97M-V": 121.6, "PW6B95-D3(BJ)": 123.4, "PBE0-D3(BJ)": 108.0, "r²SCAN-D4": 86.0}, {"member": "Pt(MeCp)(CH3)3 + CH3CH(CH3)OH → Pt(CH3CH(CH3)O)(MeCp)(CH3)2 + CH4 (MeCp is methylcyclopentadienyl, C6H7)", "ωB97M-V": 179.0, "PW6B95-D3(BJ)": 180.1, "PBE0-D3(BJ)": 166.4, "r²SCAN-D4": 147.6}, {"member": "Pt(MeCp)(CH3)3 + CH3CH2OH → Pt(CH3CH2O)(MeCp)(CH3)2 + CH4 (MeCp is methylcyclopentadienyl, C6H7)", "ωB97M-V": 177.1, "PW6B95-D3(BJ)": 175.7, "PBE0-D3(BJ)": 162.1, "r²SCAN-D4": 140.6}, {"member": "Pt(MeCp)(CH3)3 + CH3OH → Pt(CH3O)(MeCp)(CH3)2 + CH4 (MeCp is methylcyclopentadienyl, C6H7)", "note": "Its own record has doubts.", "ωB97M-V": 179.1, "PBE0-D3(BJ)": 163.8, "r²SCAN-D4": 142.0}, {"member": "Pt(MeCp)(CH3)3 + CH3SH → Pt(CH3S)(MeCp)(CH3)2 + CH4 (MeCp is methylcyclopentadienyl, C6H7)", "ωB97M-V": 140.8, "PW6B95-D3(BJ)": 131.2, "PBE0-D3(BJ)": 111.2, "r²SCAN-D4": 100.8}, {"member": "Pt(MeCp)(CH3)3 + H2O2 → Pt(MeCp)(CH3)2(OOH) + CH4 (MeCp is methylcyclopentadienyl, C6H7)", "ωB97M-V": 163.6, "PW6B95-D3(BJ)": 162.4, "PBE0-D3(BJ)": 147.3, "r²SCAN-D4": 120.4}, {"member": "Pt(MeCp)(CH3)3 + HBr → Pt(MeCp)(CH3)2Br + CH4 (MeCp is methylcyclopentadienyl, C6H7)", "ωB97M-V": 87.7, "PW6B95-D3(BJ)": 82.4, "PBE0-D3(BJ)": 78.8, "r²SCAN-D4": 74.5}, {"member": "Pt(MeCp)(CH3)3 + HCOOH → Pt(HCOO)(MeCp)(CH3)2 + CH4 (MeCp is methylcyclopentadienyl, C6H7)", "ωB97M-V": 139.9, "PW6B95-D3(BJ)": 138.0, "PBE0-D3(BJ)": 136.9, "r²SCAN-D4": 125.8}, {"member": "Pt(MeCp)(CH3)3 + HCl → Pt(MeCp)(CH3)2Cl + CH4 (MeCp is methylcyclopentadienyl, C6H7)", "note": "Its own record has doubts.", "ωB97M-V": 105.5, "PW6B95-D3(BJ)": 101.3, "PBE0-D3(BJ)": 104.2, "r²SCAN-D4": 97.3}, {"member": "Pt(MeCp)(CH3)3 + HI → Pt(MeCp)(CH3)2I + CH4 (MeCp is methylcyclopentadienyl, C6H7)", "ωB97M-V": 83.6, "PW6B95-D3(BJ)": 75.9, "PBE0-D3(BJ)": 64.5, "r²SCAN-D4": 64.5}, {"member": "Pt(MeCp)(CH3)3 + HN(CH3)2 → Pt(N(CH3)2)(MeCp)(CH3)2 + CH4 (MeCp is methylcyclopentadienyl, C6H7)", "ωB97M-V": 187.3, "PW6B95-D3(BJ)": 184.8, "PBE0-D3(BJ)": 164.0, "r²SCAN-D4": 148.5}, {"member": "Pt(MeCp)(CH3)3 + N2H4 → Pt(NH2NH)(MeCp)(CH3)2 + CH4 (MeCp is methylcyclopentadienyl, C6H7)", "ωB97M-V": 178.2, "PW6B95-D3(BJ)": 178.5, "PBE0-D3(BJ)": 160.6, "r²SCAN-D4": 146.3}, {"member": "Pt(MeCp)(CH3)3 + PH3 → Pt(MeCp)(CH3)2(PH2) + CH4 (MeCp is methylcyclopentadienyl, C6H7)", "note": "Its own record has doubts.", "ωB97M-V": 169.8, "PBE0-D3(BJ)": 137.7, "r²SCAN-D4": 130.4}, {"member": "Pt(MeCp)(CH3)3 + Si2Cl6 → Pt(SiCl3)(MeCp)(CH3)2 + SiCl3CH3 (MeCp is methylcyclopentadienyl, C6H7)", "note": "Its own record has doubts.", "ωB97M-V": 190.7, "PW6B95-D3(BJ)": 186.4, "PBE0-D3(BJ)": 193.8, "r²SCAN-D4": 205.8}, {"member": "Pt(MeCp)(CH3)3 + Si2H6 → Pt(MeCp)(SiH3)(CH3)2 + SiH3CH3 (MeCp is methylcyclopentadienyl, C6H7)", "note": "Its own record has doubts.", "ωB97M-V": 146.3, "PW6B95-D3(BJ)": 144.4, "PBE0-D3(BJ)": 137.2, "r²SCAN-D4": 138.0}, {"member": "Pt(MeCp)(CH3)3 + Si2H6 → PtH(MeCp)(CH3)2 + CH3SiH2SiH3 (MeCp is methylcyclopentadienyl, C6H7)", "note": "Its own record has doubts.", "ωB97M-V": 138.7, "PW6B95-D3(BJ)": 129.6, "PBE0-D3(BJ)": 114.9, "r²SCAN-D4": 104.7}, {"member": "Pt(MeCp)(CH3)3 + SiCl4 → Pt(MeCp)(CH3)2Cl + SiCl3CH3 (MeCp is methylcyclopentadienyl, C6H7)", "note": "Its own record has doubts.", "ωB97M-V": 165.6, "PW6B95-D3(BJ)": 158.1, "PBE0-D3(BJ)": 163.7, "r²SCAN-D4": 165.5}, {"member": "Pt(MeCp)(CH3)3 + SiH2Cl2 → Pt(MeCp)(CH3)2Cl + SiH2ClCH3 (MeCp is methylcyclopentadienyl, C6H7)", "note": "Its own record has doubts.", "ωB97M-V": 155.2, "PW6B95-D3(BJ)": 147.3, "PBE0-D3(BJ)": 154.0, "r²SCAN-D4": 153.3}, {"member": "Pt(MeCp)(CH3)3 + SiH2Cl2 → PtH(MeCp)(CH3)2 + SiHCl2CH3 (MeCp is methylcyclopentadienyl, C6H7)", "note": "Its own record has doubts.", "ωB97M-V": 148.3, "PW6B95-D3(BJ)": 144.9, "PBE0-D3(BJ)": 129.3, "r²SCAN-D4": 120.8}, {"member": "Pt(MeCp)(CH3)3 + SiH2I2 → Pt(MeCp)(CH3)2I + SiH2ICH3 (MeCp is methylcyclopentadienyl, C6H7)", "note": "Its own record has doubts.", "ωB97M-V": 141.2, "PW6B95-D3(BJ)": 123.6, "PBE0-D3(BJ)": 117.4, "r²SCAN-D4": 123.9}, {"member": "Pt(MeCp)(CH3)3 + SiH3N(CH3)2 → Pt(N(CH3)2)(MeCp)(CH3)2 + SiH3CH3 (MeCp is methylcyclopentadienyl, C6H7)", "ωB97M-V": 178.6, "PW6B95-D3(BJ)": 175.5, "PBE0-D3(BJ)": 166.3, "r²SCAN-D4": 164.1}, {"member": "Pt(MeCp)(CH3)3 + SiHCl3 → Pt(SiCl3)(MeCp)(CH3)2 + CH4 (MeCp is methylcyclopentadienyl, C6H7)", "note": "Its own record has doubts.", "ωB97M-V": 129.8, "PW6B95-D3(BJ)": 122.0, "PBE0-D3(BJ)": 105.3, "r²SCAN-D4": 97.4}, {"member": "Pt(MeCp)(CH3)3 + TiCl4 → Pt(MeCp)(CH3)2Cl + Ti(CH3)Cl3 (MeCp is methylcyclopentadienyl, C6H7)", "note": "Its own record has doubts.", "ωB97M-V": 152.4, "PBE0-D3(BJ)": 158.2, "r²SCAN-D4": 164.1}]}]}